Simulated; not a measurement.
{"series": "The ideal strength of D0₂₂ TaAl3 in shear on (0 0 1) along [0 1 0], by pressure", "what_changes": "the hydrostatic pressure", "about": "These values are gathered from the members' own records, and the series may have further members that aren't given here. A pair of members is compared in the methods that have both. The methods disagree on it if two put it in opposite orders, each by more than any stated margin, and it's otherwise too close to tell if one is within that margin. Signs are counted likewise. A percentage is null where the mean size is within the margin. Agreement between methods doesn't show that they're right.", "quantities": [{"quantity": "the peak stress, in GPa", "methods_and_checks": [{"for": ["-2 GPa", "4 GPa", "8 GPa"], "about": "The ideal strength is the first peak of the true stress against the engineering strain, along a path that keeps the cell's periodicity and the symmetry that the load leaves. It is an upper bound for a crystal with no defects, and real ones usually fail far below it. Each functional followed its own path in VASP 6.6.1 (a patched build). Values of this sort haven't been checked against measurements."}, {"for": ["0 GPa"], "about": "The ideal strength is the first peak of the true stress against the engineering strain, along a path that keeps the cell's periodicity and the symmetry that the load leaves. It is an upper bound for a crystal with no defects, and real ones usually fail far below it. Each functional followed its own path in VASP 6.6.1 (a patched build). On the cases calculated so far, the main method missed its check against published measurements, most of them taken from abstracts or at second hand: a crystal's lowest limit in shear differed from the stress at an indenter's first pop-in by 38% (1.9 GPa) at the median of 22 crystals, and was the higher in 12, and the order was right in 83% of the pairs whose measurements differ by over 30%."}], "members": [{"member": "-2 GPa", "note": "In r²SCAN the path becomes unstable at about 20.9% strain and 17.1 GPa, which is 92% of its highest stress, by a soft phonon at q = (0.5, 0.5, 0). Beyond that the crystal would leave this path. It may fail there, or turn into a less symmetric form that carries more, which wasn't followed.", "r2SCAN": 18.6, "PBEsol": 16.7, "RPBE": 14.9}, {"member": "0 GPa", "note": "In r²SCAN the path becomes unstable at about 21.4% strain and 18.2 GPa, which is 92% of its highest stress, by a soft phonon at q = (0.5, 0.5, 0). Beyond that the crystal would leave this path. It may fail there, or turn into a less symmetric form that carries more, which wasn't followed.", "r2SCAN": 19.8, "PBEsol": 17.8, "RPBE": 16.0}, {"member": "4 GPa", "note": "In r²SCAN the path becomes unstable at about 21.8% strain and 20.2 GPa, which is 92% of its highest stress, by a soft phonon at q = (0.5, 0.5, 0). Beyond that the crystal would leave this path. It may fail there, or turn into a less symmetric form that carries more, which wasn't followed.", "r2SCAN": 21.9, "PBEsol": 19.8, "RPBE": 18.1}, {"member": "8 GPa", "note": "In r²SCAN the path becomes unstable at about 22.1% strain and 22.1 GPa, which is 93% of its highest stress, by a soft phonon at q = (0.5, 0.5, 0). Beyond that the crystal would leave this path. It may fail there, or turn into a less symmetric form that carries more, which wasn't followed.", "r2SCAN": 23.8, "PBEsol": 21.8, "RPBE": 20.0}], "agreement": {"margin": 0.2, "all methods": {"on_each_member's_sign": {"agree": 4, "disagree": 0}, "on_each_pair's_order": {"agree": 6, "disagree": 0}}, "PBEsol against r2SCAN": {"on_each_member's_sign": {"agree": 4, "disagree": 0}, "on_each_pair's_order": {"agree": 6, "disagree": 0}, "mean_difference": -2.0, "mean_absolute_difference_as_percent_of_the_mean_size": 9.5, "mean_absolute_difference_in_changes_between_members_as_percent_of_their_mean_size": 3.4}, "RPBE against r2SCAN": {"on_each_member's_sign": {"agree": 4, "disagree": 0}, "on_each_pair's_order": {"agree": 6, "disagree": 0}, "mean_difference": -3.77, "mean_absolute_difference_as_percent_of_the_mean_size": 18.0, "mean_absolute_difference_in_changes_between_members_as_percent_of_their_mean_size": 1.7}}}, {"quantity": "the strain at the peak, in per cent", "methods_and_checks": [{"for": ["-2 GPa", "4 GPa", "8 GPa"], "about": "The ideal strength is the first peak of the true stress against the engineering strain, along a path that keeps the cell's periodicity and the symmetry that the load leaves. It is an upper bound for a crystal with no defects, and real ones usually fail far below it. Each functional followed its own path in VASP 6.6.1 (a patched build). Values of this sort haven't been checked against measurements."}, {"for": ["0 GPa"], "about": "The ideal strength is the first peak of the true stress against the engineering strain, along a path that keeps the cell's periodicity and the symmetry that the load leaves. It is an upper bound for a crystal with no defects, and real ones usually fail far below it. Each functional followed its own path in VASP 6.6.1 (a patched build). On the cases calculated so far, the main method missed its check against published measurements, most of them taken from abstracts or at second hand: a crystal's lowest limit in shear differed from the stress at an indenter's first pop-in by 38% (1.9 GPa) at the median of 22 crystals, and was the higher in 12, and the order was right in 83% of the pairs whose measurements differ by over 30%."}], "members": [{"member": "-2 GPa", "note": "In r²SCAN the path becomes unstable at about 20.9% strain and 17.1 GPa, which is 92% of its highest stress, by a soft phonon at q = (0.5, 0.5, 0). Beyond that the crystal would leave this path. It may fail there, or turn into a less symmetric form that carries more, which wasn't followed.", "r2SCAN": 29.7, "PBEsol": 28.0, "RPBE": 28.0}, {"member": "0 GPa", "note": "In r²SCAN the path becomes unstable at about 21.4% strain and 18.2 GPa, which is 92% of its highest stress, by a soft phonon at q = (0.5, 0.5, 0). Beyond that the crystal would leave this path. It may fail there, or turn into a less symmetric form that carries more, which wasn't followed.", "r2SCAN": 30.0, "PBEsol": 28.0, "RPBE": 28.0}, {"member": "4 GPa", "note": "In r²SCAN the path becomes unstable at about 21.8% strain and 20.2 GPa, which is 92% of its highest stress, by a soft phonon at q = (0.5, 0.5, 0). Beyond that the crystal would leave this path. It may fail there, or turn into a less symmetric form that carries more, which wasn't followed.", "r2SCAN": 30.0, "PBEsol": 28.0, "RPBE": 28.0}, {"member": "8 GPa", "note": "In r²SCAN the path becomes unstable at about 22.1% strain and 22.1 GPa, which is 93% of its highest stress, by a soft phonon at q = (0.5, 0.5, 0). Beyond that the crystal would leave this path. It may fail there, or turn into a less symmetric form that carries more, which wasn't followed.", "r2SCAN": 28.0, "PBEsol": 28.0, "RPBE": 28.0}], "agreement": {"margin": 2.0, "all methods": {"on_each_member's_sign": {"agree": 4, "disagree": 0}, "on_each_pair's_order": {"agree": 0, "disagree": 0, "too_close_to_tell": 6}}, "PBEsol against r2SCAN": {"on_each_member's_sign": {"agree": 4, "disagree": 0}, "on_each_pair's_order": {"agree": 0, "disagree": 0, "too_close_to_tell": 6}, "mean_difference": -1.42, "mean_absolute_difference_as_percent_of_the_mean_size": 4.8, "mean_absolute_difference_in_changes_between_members_as_percent_of_their_mean_size": null}, "RPBE against r2SCAN": {"on_each_member's_sign": {"agree": 4, "disagree": 0}, "on_each_pair's_order": {"agree": 0, "disagree": 0, "too_close_to_tell": 6}, "mean_difference": -1.42, "mean_absolute_difference_as_percent_of_the_mean_size": 4.8, "mean_absolute_difference_in_changes_between_members_as_percent_of_their_mean_size": null}}}]}